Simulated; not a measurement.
{"material": "P6₃/mmc Zr(0001) on Pnma LaCrO₃(110)", "family": "metals on semiconductors and insulators", "design": {"substrate": "LaCrO3", "film": "Zr", "fit": 1}, "method": "One abrupt interface between two stoichiometric slabs in vacuum, at 0 K, with the film strained to the substrate. Indices are on the axes of each space group's standard setting. Each crystal was relaxed beforehand in r²SCAN+rVV10 in VASP. The learned potential PET-MAD ranked its faces and endings, and with D3 chose the arrangement, and but for magnetic metals and some other magnets set the film's thinning and inner displacements and each slab's far face, which DFT holds as they are. r²SCAN+rVV10 in our DFT code (PAW, 480 eV, dipole correction) relaxed up to 6 Å on each side of the interface, and the same atoms of each slab alone, for up to three pairs of endings. The values are those of the pair with the highest work of separation less the cost of its two cuts, which is the potential's less what the bare slabs gain in DFT. Band edges are those of the unstrained bulk crystals in HSE06, plus any spin–orbit shift from r²SCAN in VASP, lined up by the atoms' potentials in each slab's middle, and followed to the interface along any field there.", "check_against_measurements": {"summary": "The barriers were compared with published measurements on 249 pairs, whatever face was measured and with a pair's two barriers related by its measured gap, and were 0.45 eV off for electrons and 0.53 for holes (root mean square), with the largest misses on wide gaps. Their differences between two substrates under one metal beat predicting none, though for electrons only narrowly without the gaps of over 5 eV, but those between two metals on one substrate didn't: they were 0.44 eV off against 0.38, though 70% of those measured at 0.2 eV or more had the right sign. The works were compared with those of 62 pairs, mostly from liquid drops on ceramics or glass and then raised by 28% (the median by which the solid metals' calculated surface energies exceed their liquids' measured surface tensions), and were 0.76 J/m² too high on average, most of all on nitrides, SiC and diamond, and their differences were worse than predicting none (1.04 against 0.54 J/m²). The dipole is unchecked. Where two metals' barriers were calculated to differ by 0.65 eV or more, the measured difference was typically a third of that, so a ranking of metals is the calculation's, and may not hold in real contacts. The 25 electron barriers that were calculated at 0.6 eV or less, with 1.5 eV or more for holes, were 0.5 eV too low on average. About a fifth of the library was added after this comparison: most of its magnets, ordered alloys and semimetals, every crystal of over 24 atoms, and those with Pr, Nd or a noble gas. Eleven electron barriers with those metals, seven of them Cr's, were then 0.77 eV off, or 0.43 without Cr on BN, which was 2.2 eV too low. Three more were stopped unfinished.", "properties": {"electron barrier": {"bar": "missed, with an error in a change of substrate of 0.63 eV, against a bar of 0.40 and 1.31 for predicting no change", "least_change_taken_as_resolved": "0.65 eV"}, "hole barrier": {"bar": "missed, with an error in a change of substrate of 0.80 eV, against a bar of 0.40 and 1.71 for predicting no change", "least_change_taken_as_resolved": "0.8 eV"}}, "failed": {"a barrier's change between two metals on one substrate": "an error of 0.44 eV, against a bar of 0.40 and 0.38 for predicting no change", "work of separation": "an error in a change of 1.04 J/m², against a bar of 0.45 and 0.54 for predicting no change"}}, "known_limit": "Against measurements of liquid metals on crystals with a gap, this method's works of separation did worse than predicting no change. They are those of ideal, clean faces, and can be many times the measured ones, above all on diamond, SiC and nitrides.", "warnings": ["HSE06 can miss a magnet's gap by over 1 eV. It makes those of iron(III)'s and chromium(III)'s oxides too wide, and those of manganese(II)'s compounds too narrow.", "Nothing tests how far the two crystals would react in time, or whether this interface could be grown. Other faces, endings or oxygen contents can give very different values."], "caution": "Some of these results are doubtful; see the notes after them.", "substrate": {"formula": "LaCrO3", "space_group": "Pnma", "lattice_lengths_A": [5.47, 7.74, 5.513], "face": "(110)", "cells_in_the_ending": 1, "outer_planes_before_relaxing": "LaO₂, O at 0.4 Å, Cr₂ at 1.2 Å, LaO₃ at 2.2 Å (the cut goes through a plane of La₂O₅, and leaves it partly filled, with LaO₂)", "on_the_relaxed_bare_face": "each element's outermost atom lies at a depth of 0.0 Å for O, 0.4 Å for La and 1.5 Å for Cr", "space_group_note": "The group is that without the spins. The cell was relaxed in a magnetic order of lower symmetry.", "hse06_gap_eV": 4.41, "r2scan_rvv10_gap_without_spin_orbit_coupling_eV": 2.45, "spin_orbit_coupling_included": false, "bare_ionisation_energy_eV": 5.8, "bare_electron_affinity_eV": 1.4}, "film": {"formula": "Zr", "space_group": "P6_3/mmc", "lattice_lengths_A": [3.236, 3.236, 5.14], "face": "(0001)", "cells_in_the_ending": 1, "outer_planes_before_relaxing": "Zr, Zr at 2.6 Å", "note": "The lattice lengths are the unstrained crystal's, and the bare levels the strained film's.", "bare_work_function_eV": 4.43}, "fit": "6 cells of Zr(0001) on 1 of LaCrO₃(110), with [1-100] along [001], in 52.2 Å² and 120 atoms; the film is strained by −1.7% and −2.4% in the plane and +1.4% along its normal", "values": {"electron_barrier_eV": 1.61, "hole_barrier_eV": 2.8, "work_of_separation_J_per_m2": 2.72, "shortest_distance_across_A": 2.08, "interface_dipole_eV": 1.42}, "standard_errors": {}, "definitions": {"electron_barrier_eV": "The substrate's conduction edge less the Fermi level.", "hole_barrier_eV": "The Fermi level less the substrate's valence edge.", "work_of_separation_J_per_m2": "The energy to part the interface into two relaxed slabs, with the film still strained.", "shortest_distance_across_A": "The shortest distance between an atom of the substrate and one of the film.", "interface_dipole_eV": "How far joining raises the film's levels against the substrate's, from where a common vacuum level puts them."}, "search": ["the learned potential PET-MAD, with D3's dispersion, relaxed 48 placings of 3 pairs of endings, and has a work of separation of 3.07 J/m² for this one", "LaCrO₃ ends, before relaxing and in one cell of its face, in LaO₂, O at 0.4 Å, Cr₂ at 1.2 Å, LaO₃ at 2.2 Å (the cut goes through a plane of La₂O₅, and leaves it partly filled, with LaO₂)", "Zr ends, before relaxing and in one cell of its face, in Zr, Zr at 2.6 Å", "the potential has no spin, and was given Ga in place of Cr"], "other_endings": ["in the same DFT with LaCrO₃ ending in LaO, O₂ at 0.3 Å, Cr₂ at 1.4 Å, LaO₃ at 2.4 Å (the cut goes through a plane of LaO₃, and leaves it partly filled, with LaO), which ranks 0.33 J/m² behind: electron barrier 2.06 eV, hole barrier 2.34 eV, dipole +1.05 eV and work of separation 2.34 J/m², with a bare ionisation energy of 5.72 eV for LaCrO₃ and Zr–O nearest across (its joined cell's furthest atom, of O, moved 2.54 Å; less sure, for states deep in a bare slab's gap, a rearranged joined cell and the start of a reaction or of mixing)", "in the same DFT with LaCrO₃ ending in LaO₂, O at 0.3 Å, Cr₂ at 1.2 Å, LaO₃ at 2.2 Å (the cut goes through a plane of La₂O₅, and leaves it partly filled, with LaO₂), which ranks 0.33 J/m² behind: electron barrier 2.10 eV, hole barrier 2.31 eV, dipole +0.98 eV and work of separation 2.32 J/m², with a bare ionisation energy of 5.76 eV for LaCrO₃ and Zr–O nearest across (its joined cell's furthest atom, of O, moved 2.72 Å; less sure, for states deep in a bare slab's gap, a rearranged joined cell and the start of a reaction or of mixing)"], "bonding": "shortest distance across 2.08 Å (Zr–O, the film's atom first); contacts within 1.17 times their covalent radii and 0.7 Å of both atoms' shortest: Zr–O 15.3 per nm² at 2.08–2.34 Å, Zr–Cr 3.8 per nm² at 2.76–2.86 Å, Zr–La 1.9 per nm² at 2.90 Å", "magnetism": ["bulk LaCrO₃ is antiferromagnetic, with 2.7 µB on Cr, which came lowest from 4 collinear starts in VASP's r²SCAN before it was relaxed, by 28 meV for each magnetic atom; longer and non-collinear orders weren't tried, and the real crystal's may differ", "in our DFT code's spheres, which differ from VASP's, its magnetic atoms nearest the interface have 2.4 to 2.9 µB on Cr, against 2.0 to 2.2 µB on Cr at the bare face; inside the slab they have 2.3 µB on Cr", "LaCrO₃'s cells are counted as magnetic ones, and its slab's moments needn't cancel", "LaCrO₃'s edges leave out spin–orbit coupling", "with spins started as in the bulk, the joined cell has −9.6 µB, and its parts −6.0"], "moments_of_the_structures_atoms_bohr_magnetons": [-0.02, -0.03, 0.01, -0.03, -2.03, -2.25, 0.01, -0.01, -0.04, -0.02, -0.01, -0.02, -0.01, 0.01, 2.29, 2.27, 0.01, -0.0, -0.01, 0.0, -0.01, -0.01, -0.0, -0.0, -2.31, -2.3, -0.0, -0.0, 0.0, 0.0, -0.0, 0.0, -0.0, 0.0, 2.32, 2.32, 0.0, -0.0, -0.0, -0.0, 0.0, 0.0, 0.0, -0.0, -2.32, -2.32, -0.0, -0.0, 0.0, -0.0, 0.0, -0.0, -0.0, 0.0, 2.32, 2.32, -0.0, -0.0, -0.0, 0.0, -0.0, -0.0, -0.0, 0.0, -2.3, -2.29, 0.0, -0.0, -0.0, -0.0, 0.0, -0.0, -0.0, -0.0, 2.24, 2.25, -0.01, -0.01, 0.0, -0.01, -0.01, -0.02, -0.02, -0.0, -2.89, -2.39, -0.01, -0.05, -0.02, -0.02, -0.2, 0.03, 0.04, -0.07, 0.08, -0.2, -0.02, 0.0, -0.06, 0.02, 0.06, 0.03, -0.01, -0.05, -0.23, -0.33, 0.04, -0.0, -0.09, 0.07, -0.12, 0.03, -0.0, -0.08, 0.03, -0.12, 0.0, -0.0, -0.07, 0.07], "structure": {"cell_A": [[5.513, 0.0, 0.0], [0.0, 9.478, 0.0], [0.0, 0.0, 46.08]], "symbols": "La O O O Cr Cr O La O O O O La O Cr Cr O La O O O O La O Cr Cr O La O O O O La O Cr Cr O La O O O O La O Cr Cr O La O O O O La O Cr Cr O La O O O O La O Cr Cr O La O O O O La O Cr Cr O La O O O O La O Cr Cr O O O La Zr Zr Zr Zr Zr Zr Zr Zr Zr Zr Zr Zr Zr Zr Zr Zr Zr Zr Zr Zr Zr Zr Zr Zr Zr Zr Zr Zr Zr Zr", "substrate_atoms": 90, "positions_from_the_learned_potential_A": [[2.88, 1.47, 7.16], [5.27, 1.44, 7.37], [2.6, 8.73, 6.8], [3.71, 3.73, 7.49], [2.77, 7.89, 8.34], [5.31, 3.1, 8.32], [1.6, 2.25, 9.05], [0.06, 0.09, 9.33], [3.94, 6.81, 9.25], [0.39, 4.64, 9.31], [3.15, 0.03, 9.36], [1.27, 7.44, 9.37], [2.8, 4.59, 9.42], [4.33, 2.44, 9.81], [5.51, 6.28, 10.31], [2.76, 1.58, 10.53], [1.25, 0.64, 11.33], [2.75, 7.89, 11.53], [4.24, 5.26, 11.5], [2.39, 3.16, 11.61], [5.16, 7.86, 11.58], [1.47, 5.8, 11.63], [5.51, 3.15, 11.73], [3.98, 0.87, 11.9], [2.76, 4.73, 12.71], [0.0, 9.47, 12.71], [1.51, 8.52, 13.55], [0.03, 6.38, 13.73], [4.0, 3.63, 13.77], [0.38, 1.6, 13.79], [3.14, 6.29, 13.86], [1.25, 4.25, 13.88], [2.78, 1.51, 13.92], [4.27, 8.84, 14.1], [0.0, 3.15, 14.94], [2.76, 7.89, 14.94], [1.25, 6.94, 15.79], [2.73, 4.8, 15.97], [4.27, 2.05, 16.0], [2.37, 0.02, 16.02], [5.13, 4.71, 16.09], [1.51, 2.68, 16.12], [5.49, 9.41, 16.15], [4.0, 7.26, 16.33], [2.76, 1.58, 17.18], [0.0, 6.31, 17.18], [1.51, 5.37, 18.02], [0.03, 3.22, 18.2], [4.0, 0.47, 18.23], [0.38, 7.92, 18.26], [3.14, 3.13, 18.33], [1.25, 1.1, 18.35], [2.78, 7.83, 18.38], [4.27, 5.68, 18.57], [0.0, 9.47, 19.41], [2.76, 4.74, 19.41], [1.25, 3.79, 20.25], [2.73, 1.64, 20.44], [4.27, 8.37, 20.47], [2.37, 6.34, 20.49], [5.13, 1.55, 20.56], [1.51, 9.0, 20.58], [5.49, 6.25, 20.62], [4.0, 4.11, 20.8], [2.75, 7.89, 21.61], [5.49, 3.15, 21.61], [1.37, 2.16, 22.66], [0.02, 0.0, 22.73], [4.02, 6.83, 22.72], [0.35, 4.72, 22.77], [3.1, 9.43, 22.82], [1.28, 7.37, 22.83], [2.79, 4.72, 22.84], [4.17, 2.57, 22.95], [5.51, 6.3, 23.96], [2.8, 1.56, 23.82], [1.5, 0.52, 25.04], [2.73, 7.88, 24.86], [4.2, 5.21, 24.9], [2.48, 3.16, 25.03], [5.16, 7.95, 24.88], [1.54, 5.76, 25.01], [0.07, 3.2, 24.9], [4.3, 1.02, 25.06], [2.77, 4.9, 26.21], [5.45, 9.31, 26.15], [2.07, 8.59, 27.49], [5.4, 5.17, 27.76], [0.6, 2.19, 27.25], [2.91, 1.63, 26.89], [0.79, 0.49, 39.28], [1.72, 8.39, 36.82], [0.79, 0.49, 34.2], [1.8, 8.38, 31.43], [0.66, 0.46, 28.85], [0.79, 3.65, 39.28], [1.72, 2.07, 36.82], [0.79, 3.65, 34.2], [1.48, 2.08, 31.66], [0.75, 3.58, 28.77], [3.55, 2.07, 39.28], [4.48, 0.49, 36.82], [3.55, 2.07, 34.2], [4.5, 0.35, 31.74], [3.45, 2.01, 29.78], [0.79, 6.81, 39.28], [1.72, 5.23, 36.82], [0.79, 6.81, 34.2], [1.78, 5.26, 31.4], [0.96, 6.82, 28.36], [3.55, 5.23, 39.28], [4.48, 3.65, 36.82], [3.55, 5.23, 34.2], [4.52, 3.81, 31.68], [3.63, 5.2, 28.9], [3.55, 8.39, 39.28], [4.48, 6.81, 36.82], [3.55, 8.39, 34.2], [4.63, 6.84, 31.43], [3.66, 8.38, 28.87]], "relaxed_positions_A": [[2.88, 1.47, 7.16], [5.27, 1.44, 7.37], [2.6, 8.73, 6.8], [3.71, 3.73, 7.49], [2.77, 7.89, 8.34], [5.31, 3.1, 8.32], [1.6, 2.25, 9.05], [0.06, 0.09, 9.33], [3.94, 6.81, 9.25], [0.39, 4.64, 9.31], [3.15, 0.03, 9.36], [1.27, 7.44, 9.37], [2.8, 4.59, 9.42], [4.33, 2.44, 9.81], [5.51, 6.28, 10.31], [2.76, 1.58, 10.53], [1.25, 0.64, 11.33], [2.75, 7.89, 11.53], [4.24, 5.26, 11.5], [2.39, 3.16, 11.61], [5.16, 7.86, 11.58], [1.47, 5.8, 11.63], [5.51, 3.15, 11.73], [3.98, 0.87, 11.9], [2.76, 4.73, 12.71], [0.0, 9.47, 12.71], [1.51, 8.52, 13.55], [0.03, 6.38, 13.73], [4.0, 3.63, 13.77], [0.38, 1.6, 13.79], [3.14, 6.29, 13.86], [1.25, 4.25, 13.88], [2.78, 1.51, 13.92], [4.27, 8.84, 14.1], [0.0, 3.15, 14.94], [2.76, 7.89, 14.94], [1.25, 6.94, 15.79], [2.73, 4.8, 15.97], [4.27, 2.05, 16.0], [2.37, 0.02, 16.02], [5.13, 4.71, 16.09], [1.51, 2.68, 16.12], [5.49, 9.41, 16.15], [4.0, 7.26, 16.33], [2.76, 1.58, 17.18], [0.0, 6.31, 17.18], [1.51, 5.37, 18.02], [0.03, 3.22, 18.2], [4.0, 0.47, 18.23], [0.38, 7.92, 18.26], [3.14, 3.13, 18.33], [1.25, 1.1, 18.35], [2.78, 7.83, 18.38], [4.27, 5.68, 18.57], [0.0, 9.47, 19.41], [2.76, 4.74, 19.41], [1.25, 3.79, 20.25], [2.73, 1.64, 20.44], [4.27, 8.37, 20.47], [2.37, 6.34, 20.49], [5.13, 1.55, 20.56], [1.51, 9.0, 20.58], [5.49, 6.25, 20.62], [4.0, 4.11, 20.8], [2.77, 7.91, 21.63], [5.5, 3.15, 21.63], [1.43, 2.18, 22.58], [0.05, 0.04, 22.74], [4.03, 6.84, 22.68], [0.36, 4.75, 22.77], [3.17, 9.49, 22.71], [1.3, 7.38, 22.85], [2.77, 4.72, 22.82], [4.19, 2.63, 22.97], [5.49, 6.35, 23.93], [2.82, 1.57, 23.82], [1.58, 0.47, 24.85], [2.76, 7.78, 24.9], [4.1, 5.29, 24.83], [2.42, 3.13, 25.0], [5.14, 7.97, 24.94], [1.36, 5.8, 25.15], [-0.02, 3.34, 24.96], [4.32, 1.04, 25.03], [2.66, 4.75, 26.22], [5.58, 9.46, 26.07], [1.44, 8.48, 27.26], [5.03, 4.8, 27.63], [0.36, 1.67, 27.17], [2.84, 1.53, 26.87], [0.44, 0.25, 39.23], [1.37, 8.14, 36.77], [0.44, 0.25, 34.14], [1.5, 8.07, 31.32], [0.33, 0.15, 28.91], [0.44, 3.4, 39.23], [1.37, 1.83, 36.77], [0.44, 3.41, 34.14], [1.16, 1.84, 31.63], [0.48, 3.31, 28.7], [3.19, 1.83, 39.23], [4.12, 0.25, 36.77], [3.2, 1.83, 34.14], [4.17, 0.09, 31.69], [3.15, 1.77, 29.75], [0.44, 6.56, 39.23], [1.37, 4.98, 36.77], [0.44, 6.57, 34.14], [1.41, 5.02, 31.3], [0.64, 6.51, 27.97], [3.19, 4.98, 39.23], [4.12, 3.4, 36.77], [3.2, 4.99, 34.14], [4.18, 3.61, 31.62], [3.31, 4.96, 28.89], [3.19, 8.14, 39.23], [4.12, 6.56, 36.77], [3.2, 8.15, 34.14], [4.33, 6.63, 31.29], [3.18, 8.17, 28.78]], "largest_force_eV_per_A": 0.465}, "notes_on_the_results": {"warnings": ["Alone, the slab of LaCrO₃ has states deep in its gap, as a face that isn't fully reconstructed does. Its bare levels, the dipole and the work may therefore be far from a real surface's, and so may the line-up where the crystals hardly bond.", "The joined cell has rearranged, moving an atom of O in LaCrO₃ by 1.6 Å, and another search could end elsewhere.", "The crystals have begun to react or mix, and the values include that. These atoms have lost at least half of their shortest bonds to their own crystal, and are bonded to the other: 1 O of LaCrO₃ (from Cr to Zr).", "Relaxation hadn't settled in the joined cell (0.47 eV/Å)."]}, "run_times": ["structure search with the learned potential PET-MAD and D3 (120 atoms): 284 s on 16 vCPUs (Intel Xeon).", "r²SCAN+rVV10 potentials and edges of a bulk crystal in our DFT code (20 atoms): 41 s on 16 vCPUs (Intel Xeon).", "HSE06 band edges of a bulk crystal in our DFT code (20 atoms): 23 s on 16 vCPUs (AMD EPYC).", "r²SCAN+rVV10 relaxation of a slab in our DFT code, 10 runs (30 to 120 atoms): 34 to 4,630 s each on 16 vCPUs (AMD EPYC).", "r²SCAN+rVV10 relaxation of a slab in our DFT code, 3 runs (120 atoms): 6,524 to 10,938 s each on 16 vCPUs (AMD EPYC, Intel Xeon).", "r²SCAN+rVV10 single point of a slab in our DFT code, 3 runs (120 atoms): 668 to 1,159 s each on 60 vCPUs (AMD EPYC).", "r²SCAN+rVV10 single point of a slab in our DFT code, 4 runs (30 to 90 atoms): 25 to 346 s each on 16 vCPUs (AMD EPYC)."]}